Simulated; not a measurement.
{"formula": "Y6Ir5Ga7", "space_group": "P6_3/mcm", "property": "orbital make-up of the electronic states", "method": {"name": "r²SCAN, with Löwdin's projections of the states", "program": "our DFT code", "known_error": "In our tests on 61 crystals, our DFT code and VASP agreed within 0.05 eV on a centre and 1 point on a share nine times in ten, but another choice of orbitals often changes a share by 10 to 60% of itself, and typically moves a centre by 0.1 eV, or by 0.3 for an early metal's d and 0.7 for a metal's p."}, "notes": ["Our DFT code projects the states on free atoms' orbitals, made orthogonal by Löwdin's method, and our own script averages over energy, so counts and shares are approximate.", "A shell's centre is the mean energy of the middle 80% of its filled states, over all its element's atoms, and its marks are the means around their 10% and 90% points. Its count includes its share of the bonds, so a formally empty shell has one too.", "Energies are from the Fermi level, and states are counted down to −12 eV, or −17 for Y 4d, Ga 4s and Ga 4p. A shell may have gaps between its marks, so its centre is a mean and needn't be a level. Weight in a distant band can pull a mark far out, and the centre too.", "Densities of states are of both spins, and are converged to about 5%, except beside narrow peaks and in dips. Those at the Fermi level are averaged over about 0.1 eV, so beside a steep edge they take in its tail.", "The rest of the states lies in shells that aren't named, such as most elements' outer s, or in no orbital, as between the atoms. Most metals' empty p shells aren't projected on, so their neighbours' counts and shares take in part of that weight.", "The d shell of Y is wide enough to take in part of the neighbours' states, so its weight in the filled states and at the Fermi level can be too high.", "These states are calculated without spin–orbit coupling, which would split Ir 5d."], "values": {"filled_shells": {"Y 4d": {"electrons_per_atom": 2.1, "centre_eV": -2.47, "lower_mark_eV": -6.4, "upper_mark_eV": -0.4}, "Ir 5d": {"electrons_per_atom": 8.0, "centre_eV": -2.73, "lower_mark_eV": -4.5, "upper_mark_eV": -1.2}, "Ga 4s": {"electrons_per_atom": 1.0, "centre_eV": -6.99, "lower_mark_eV": -9.4, "upper_mark_eV": -2.6}, "Ga 4p": {"electrons_per_atom": 2.3, "centre_eV": -3.13, "lower_mark_eV": -7.0, "upper_mark_eV": -0.5}}, "states_at_the_fermi_level_per_eV_per_atom": 0.49, "mean_states_per_eV_per_atom_in_ranges_from_the_fermi_level": {"−1.5 to 0 eV": 0.6, "−0.3 to 0 eV": 0.54, "0 to 0.3 eV": 0.38, "0 to 1.5 eV": 0.43}, "shares_at_the_fermi_level_percent": {"Y 4d": 40, "Ga 4p": 29, "Ir 5d": 20, "Ga 4s": 2, "the rest": 9}, "states_at_the_fermi_level_per_eV_per_atom_of_its_element": {"Y 4d": 0.6, "Ir 5d": 0.35, "Ga 4s": 0.021, "Ga 4p": 0.37}}, "structure": {"cell": {"a": 9.418, "c": 8.498}, "sites": [["Y", "12k", 0.3272, 0, 0.0556], ["Ir", "4d", "1/3", "2/3", 0], ["Ir", "6g", 0.8284, 0, 0.25], ["Ga", "2b", 0, 0, 0], ["Ga", "12j", 0.1676, 0.6707, 0.25]], "relaxed_in": "r²SCAN", "starting_structure": "a guess, made by putting other elements into another crystal's structure, and relaxing or resizing it with learned potentials"}, "ground_state": {"method": "r²SCAN", "program": "our DFT code", "energy_above_hull_meV_per_atom": 0, "magnetic_order": "none"}, "notes_on_the_results": {"notes": ["Within 1.5 eV of the Fermi level the density of states, per eV and atom and averaged over about 0.1 eV, is highest (1.09) at the upper end of that range. Within 1.5 eV of the Fermi level it is lowest (0.19) at +0.35 eV."]}, "run_times": {"this_property": ["Our DFT code, r²SCAN single point with density of states (36 atoms, 5×5×5 k-mesh, 8×8×8 k-mesh for the density of states): 2.5 min on 16 vCPUs (Intel Xeon)."]}}